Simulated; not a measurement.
{"material": "P6₃/mmc WS₂(0001) on Pm-3m KMgF₃(100)", "family": "junctions of semiconductors and insulators", "design": {"substrate": "KMgF3", "film": "WS2", "fit": 1}, "method": "One abrupt interface between two stoichiometric slabs in vacuum, at 0 K, with the film strained to the substrate. Indices are on the axes of each space group's standard setting. Each crystal was relaxed beforehand in r²SCAN+rVV10 in VASP. The learned potential PET-MAD ranked its faces and endings, and with D3 chose the arrangement, and but for magnetic metals and some other magnets set the film's thinning and inner displacements and each slab's far face, which DFT holds as they are. r²SCAN+rVV10 in our DFT code (PAW, 480 eV, dipole correction) relaxed up to 6 Å on each side of the interface, and the same atoms of each slab alone, for up to three pairs of endings. The values are those of the pair with the highest work of separation less the cost of its two cuts, which is the potential's less what the bare slabs gain in DFT. Band edges are those of the unstrained bulk crystals in HSE06, plus any spin–orbit shift from r²SCAN in VASP, lined up by the atoms' potentials in each slab's middle, and followed to the interface along any field there.", "check_against_measurements": {"summary": "The valence offsets were compared with published measurements on 103 pairs, whatever face was measured, and the conduction offsets on 40, many of them derived from measured gaps. They were 0.91 and 0.93 eV off (root mean square). Half of the valence offsets were within 0.38 eV, but 19 missed by over 1 eV, and the worst by 3.9 eV. Sorted afterwards, those with a face that is said to be made neutral by a partly filled plane, or with a warning of a field, did no better than predicting no change, and those with a gap of over 6 eV were about 1.2 eV off. The work and the dipole are unchecked. About a fifth of the library was added after this comparison: most of its magnets, ordered alloys and semimetals, every crystal of over 24 atoms, and those with Pr, Nd or a noble gas.", "properties": {"valence offset": {"bar": "missed, with a mean error in a change of 0.92 eV, against a bar of 0.35 and 1.76 for predicting no change", "least_change_taken_as_resolved": "0.95 eV"}, "conduction offset": {"bar": "missed, with a mean error in a change of 0.70 eV, against a bar of 0.35 and 1.42 for predicting no change", "least_change_taken_as_resolved": "0.95 eV"}}}, "warnings": ["Nothing tests how far the two crystals would react in time, or whether this interface could be grown. Other faces, endings or oxygen contents can give very different values."], "substrate": {"formula": "KMgF3", "space_group": "Pm-3m", "lattice_lengths_A": [3.95, 3.95, 3.95], "face": "(100)", "cells_in_the_ending": 1, "outer_planes_before_relaxing": "MgF₂, KF at 2.0 Å", "on_the_relaxed_bare_face": "each element's outermost atom lies at a depth of 0.0 Å for F, 0.1 Å for Mg and 2.0 Å for K", "hse06_gap_eV": 9.8, "r2scan_rvv10_gap_without_spin_orbit_coupling_eV": 8.41, "spin_orbit_coupling_included": false, "bare_ionisation_energy_eV": 9.41, "bare_electron_affinity_eV": -0.38}, "film": {"formula": "WS2", "space_group": "P6_3/mmc", "lattice_lengths_A": [3.167, 3.167, 12.419], "face": "(0001)", "cells_in_the_ending": 1, "outer_planes_before_relaxing": "S, W at 1.6 Å", "on_the_relaxed_bare_face": "each element's outermost atom lies at a depth of 0.0 Å for S and 1.6 Å for W", "note": "The lattice lengths are the unstrained crystal's, and the bare levels the strained film's.", "hse06_gap_eV": 1.5, "r2scan_rvv10_gap_without_spin_orbit_coupling_eV": 1.11, "spin_orbit_coupling_included": true, "bare_ionisation_energy_eV": 5.44, "bare_electron_affinity_eV": 3.94}, "fit": "9 cells of WS₂(0001) on 5 of KMgF₃(100), with [1-100] along [011], in 78.0 Å² and 233 atoms; the film is strained by +1.8% and −2.0% in the plane and +0.7% along its normal", "values": {"valence_offset_eV": 3.63, "conduction_offset_eV": -4.66, "work_of_separation_J_per_m2": 0.36, "shortest_distance_across_A": 2.9, "interface_dipole_eV": -0.34, "alignment": "straddling (type I), with the lower conduction edge in WS₂ and the higher valence edge in WS₂"}, "standard_errors": {"work_of_separation_J_per_m2": 0.05, "valence_offset_eV": 0.31, "conduction_offset_eV": 0.31, "interface_dipole_eV": 0.35, "shortest_distance_across_A": 0.17}, "definitions": {"valence_offset_eV": "The film's valence edge less the substrate's.", "conduction_offset_eV": "The film's conduction edge less the substrate's.", "work_of_separation_J_per_m2": "The energy to part the interface into two relaxed slabs, with the film still strained.", "shortest_distance_across_A": "The shortest distance between an atom of the substrate and one of the film.", "interface_dipole_eV": "How far joining raises the film's levels against the substrate's, from where a common vacuum level puts them.", "standard_errors": "Rough allowances for tied endings, a field in a slab, charge in r²SCAN's bands or a semimetal's gap on the k-mesh. They aren't statistical, and leave out the method's own error."}, "search": ["the learned potential PET-MAD, with D3's dispersion, relaxed 32 placings of 2 pairs of endings, and has a work of separation of 0.35 J/m² for this one", "KMgF₃ ends, before relaxing and in one cell of its face, in MgF₂, KF at 2.0 Å", "WS₂ ends, before relaxing and in one cell of its face, in S, W at 1.6 Å"], "other_endings": ["in the same DFT with KMgF₃ ending in KF, MgF₂ at 2.0 Å, which ranks 0.09 J/m² behind: valence offset +3.02 eV, conduction offset −5.28 eV, dipole +0.37 eV and work of separation 0.27 J/m², with a bare ionisation energy of 8.09 eV for KMgF₃ and S–F nearest across (its joined cell's furthest atom, of K, moved 0.07 Å)", "another pair of endings ties with the first, in this ranking or in the potential's alone, so its values could have come first"], "bonding": "shortest distance across 2.90 Å (S–Mg, the film's atom first); contacts within 1.17 times their covalent radii and 0.7 Å of both atoms' shortest: none", "structure": {"cell_A": [[3.95, 3.95, 0.0], [-11.85, 7.9, 0.0], [0.0, 0.0, 56.0]], "symbols": "K F Mg F F K F Mg F F K F Mg F F K F Mg F F K F Mg F F K F Mg F F K F Mg F F K F Mg F F K F Mg F F K F Mg F F K F Mg F F K F Mg F F K F Mg F F K F Mg F F K F Mg F F K F Mg F F K F Mg F F K F Mg F F K F Mg F F K F Mg F F K F Mg F F K F Mg F F K F Mg F F K F Mg F F K F Mg F F S W S S W S S W S S W S S W S S W S S W S S W S S W S S W S S W S S W S S W S S W S S W S S W S S W S S W S S W S S W S S W S S W S S W S S W S S W S S W S S W S S W S S W S S W S S W S S W S S W S S W S S W S S W S", "substrate_atoms": 125, "positions_from_the_learned_potential_A": [[-7.9, 7.9, 6.86], [-5.93, 9.88, 6.79], [-5.93, 9.87, 8.77], [-7.9, 9.87, 8.78], [-5.93, 7.9, 8.78], [-7.9, 7.9, 10.77], [-5.93, 9.87, 10.76], [-5.92, 9.88, 12.75], [-7.9, 9.88, 12.75], [-5.92, 7.9, 12.75], [-7.9, 7.9, 14.72], [-5.92, 9.88, 14.72], [-5.92, 9.88, 16.7], [-7.9, 9.88, 16.7], [-5.92, 7.9, 16.7], [-7.9, 7.9, 18.67], [-5.92, 9.88, 18.67], [-5.92, 9.87, 20.65], [-7.9, 9.88, 20.65], [-5.93, 7.9, 20.65], [-7.9, 7.89, 22.7], [-5.92, 9.86, 22.63], [-5.93, 9.87, 24.58], [-7.9, 9.82, 24.64], [-5.91, 7.89, 24.67], [-3.95, 3.95, 6.86], [-1.98, 5.93, 6.79], [-1.98, 5.92, 8.77], [-3.95, 5.92, 8.78], [-1.98, 3.95, 8.78], [-3.95, 3.95, 10.77], [-1.98, 5.92, 10.76], [-1.98, 5.92, 12.75], [-3.95, 5.92, 12.75], [-1.98, 3.95, 12.75], [-3.95, 3.95, 14.72], [-1.98, 5.92, 14.72], [-1.98, 5.92, 16.7], [-3.95, 5.92, 16.7], [-1.98, 3.95, 16.7], [-3.95, 3.95, 18.67], [-1.98, 5.92, 18.67], [-1.97, 5.93, 20.65], [-3.95, 5.92, 20.65], [-1.97, 3.95, 20.65], [-3.95, 3.95, 22.69], [-1.96, 5.93, 22.62], [-1.97, 5.93, 24.58], [-3.94, 5.92, 24.62], [-1.97, 3.95, 24.63], [-3.95, 7.9, 6.86], [-5.93, 5.93, 6.79], [-5.93, 5.92, 8.77], [-7.9, 5.92, 8.78], [-1.98, 7.9, 8.78], [-3.95, 7.9, 10.77], [-5.93, 5.92, 10.76], [-5.92, 5.92, 12.75], [-7.9, 5.92, 12.75], [-5.92, 3.95, 12.75], [-3.95, 7.9, 14.72], [-5.92, 5.92, 14.72], [-5.92, 5.92, 16.7], [-7.9, 5.92, 16.7], [-5.92, 3.95, 16.7], [-3.95, 7.9, 18.67], [-5.92, 5.92, 18.67], [-5.92, 5.93, 20.65], [-7.9, 5.93, 20.65], [-5.93, 3.95, 20.65], [-3.95, 7.9, 22.7], [-5.93, 5.93, 22.63], [-5.91, 5.92, 24.58], [-7.9, 5.93, 24.67], [-1.98, 7.9, 24.63], [-7.9, 11.85, 6.86], [1.97, 1.98, 6.79], [1.97, 1.97, 8.77], [-0.0, 1.97, 8.78], [-9.88, 7.9, 8.78], [-7.9, 11.85, 10.77], [1.97, 1.97, 10.76], [1.98, 1.98, 12.75], [-0.0, 1.98, 12.75], [-9.88, 7.9, 12.75], [0.0, 0.0, 14.72], [1.98, 1.98, 14.72], [1.98, 1.98, 16.7], [-0.0, 1.98, 16.7], [-9.88, 7.9, 16.7], [0.0, 0.0, 18.67], [1.98, 1.98, 18.67], [-9.87, 9.88, 20.65], [0.0, 1.97, 20.65], [-9.88, 7.9, 20.65], [-11.85, 7.9, 22.69], [1.98, 1.98, 22.62], [-9.87, 9.87, 24.58], [0.01, 2.02, 24.64], [-9.9, 7.9, 24.62], [-0.0, 3.95, 6.86], [-1.98, 1.98, 6.79], [-1.98, 1.97, 8.77], [-0.0, 5.92, 8.78], [1.97, 3.95, 8.78], [-0.0, 3.95, 10.77], [-1.98, 1.97, 10.76], [-1.98, 1.98, 12.75], [-0.0, 5.92, 12.75], [1.98, 3.95, 12.75], [-0.0, 3.95, 14.72], [-1.98, 1.98, 14.72], [-1.98, 1.98, 16.7], [-0.0, 5.92, 16.7], [1.98, 3.95, 16.7], [-0.0, 3.95, 18.67], [-1.98, 1.98, 18.67], [-1.97, 1.98, 20.65], [0.0, 5.93, 20.64], [1.98, 3.95, 20.65], [0.01, 3.95, 22.69], [-1.97, 1.98, 22.62], [-1.97, 1.98, 24.56], [0.01, 5.91, 24.65], [2.0, 3.95, 24.64], [0.52, 2.21, 49.21], [-9.57, 9.68, 47.65], [0.52, 2.21, 46.08], [-9.59, 9.66, 43.03], [0.5, 2.19, 41.47], [-9.59, 9.66, 39.9], [0.5, 2.2, 36.78], [-9.58, 9.66, 35.21], [0.5, 2.2, 33.65], [-9.59, 9.66, 30.57], [0.49, 2.2, 29.02], [-9.6, 9.66, 27.46], [-1.68, 4.41, 49.21], [0.08, 3.97, 47.65], [-1.68, 4.4, 46.08], [0.07, 3.96, 43.03], [-1.69, 4.39, 41.47], [0.07, 3.96, 39.9], [-1.69, 4.39, 36.78], [0.07, 3.96, 35.21], [-1.69, 4.39, 33.65], [0.06, 3.95, 30.59], [-1.7, 4.38, 29.02], [0.06, 3.95, 27.46], [1.4, 5.28, 49.21], [-0.79, 0.9, 47.65], [1.39, 5.28, 46.08], [-0.81, 0.88, 43.03], [1.38, 5.27, 41.47], [-0.81, 0.88, 39.9], [1.38, 5.27, 36.78], [-0.81, 0.89, 35.21], [1.38, 5.27, 33.65], [-0.82, 0.88, 30.58], [1.37, 5.26, 29.03], [-0.82, 0.89, 27.47], [-3.87, 6.6, 49.21], [-2.11, 6.17, 47.65], [-3.87, 6.6, 46.08], [-2.13, 6.15, 43.03], [-3.89, 6.58, 41.47], [-2.13, 6.15, 39.9], [-3.88, 6.59, 36.78], [-2.12, 6.15, 35.21], [-3.88, 6.59, 33.65], [-2.13, 6.15, 30.57], [-3.9, 6.58, 29.02], [-2.13, 6.14, 27.46], [-4.75, 3.53, 49.21], [-2.99, 3.09, 47.65], [-4.75, 3.53, 46.08], [-3.0, 3.08, 43.03], [-4.77, 3.51, 41.47], [-3.0, 3.08, 39.9], [-4.76, 3.51, 36.78], [-3.0, 3.08, 35.21], [-4.76, 3.51, 33.65], [-3.02, 3.08, 30.58], [-4.77, 3.51, 29.01], [-3.0, 3.07, 27.47], [-6.07, 8.79, 49.21], [-4.31, 8.36, 47.65], [-6.07, 8.79, 46.08], [-4.32, 8.34, 43.03], [-6.08, 8.78, 41.47], [-4.32, 8.35, 39.9], [-6.08, 8.78, 36.78], [-4.32, 8.35, 35.21], [-6.08, 8.78, 33.65], [-4.33, 8.34, 30.59], [-6.09, 8.77, 29.03], [-4.32, 8.34, 27.47], [-6.94, 5.72, 49.21], [-5.18, 5.29, 47.65], [-6.95, 5.72, 46.08], [-5.2, 5.27, 43.03], [-6.96, 5.71, 41.47], [-5.2, 5.27, 39.9], [-6.96, 5.71, 36.78], [-5.19, 5.28, 35.21], [-6.96, 5.71, 33.65], [-5.2, 5.27, 30.58], [-6.98, 5.7, 29.03], [-5.22, 5.28, 27.46], [-8.26, 10.99, 49.21], [-6.5, 10.56, 47.65], [-8.26, 10.99, 46.08], [-6.51, 10.54, 43.03], [-8.28, 10.97, 41.47], [-6.51, 10.54, 39.9], [-8.27, 10.98, 36.78], [-6.51, 10.54, 35.21], [-8.27, 10.97, 33.65], [-6.52, 10.54, 30.58], [-8.28, 10.97, 29.01], [-6.51, 10.52, 27.46], [-9.14, 7.92, 49.21], [-7.38, 7.48, 47.65], [-9.14, 7.92, 46.08], [-7.39, 7.47, 43.03], [-9.16, 7.9, 41.47], [-7.39, 7.47, 39.9], [-9.15, 7.9, 36.78], [-7.39, 7.47, 35.21], [-9.15, 7.9, 33.65], [-7.4, 7.47, 30.59], [-9.16, 7.89, 29.02], [-7.4, 7.46, 27.47]], "relaxed_positions_A": [[-7.9, 7.9, 6.86], [-5.93, 9.88, 6.79], [-5.93, 9.87, 8.77], [-7.9, 9.87, 8.78], [-5.93, 7.9, 8.78], [-7.9, 7.9, 10.77], [-5.93, 9.87, 10.76], [-5.92, 9.88, 12.75], [-7.9, 9.88, 12.75], [-5.92, 7.9, 12.75], [-7.9, 7.9, 14.72], [-5.92, 9.88, 14.72], [-5.92, 9.88, 16.7], [-7.9, 9.88, 16.7], [-5.92, 7.9, 16.7], [-7.9, 7.9, 18.67], [-5.92, 9.88, 18.67], [-5.92, 9.88, 20.65], [-7.9, 9.88, 20.66], [-5.92, 7.9, 20.65], [-7.9, 7.9, 22.69], [-5.91, 9.87, 22.63], [-5.92, 9.88, 24.58], [-7.9, 9.87, 24.65], [-5.91, 7.9, 24.68], [-3.95, 3.95, 6.86], [-1.98, 5.93, 6.79], [-1.98, 5.92, 8.77], [-3.95, 5.92, 8.78], [-1.98, 3.95, 8.78], [-3.95, 3.95, 10.77], [-1.98, 5.92, 10.76], [-1.98, 5.92, 12.75], [-3.95, 5.92, 12.75], [-1.98, 3.95, 12.75], [-3.95, 3.95, 14.72], [-1.98, 5.92, 14.72], [-1.98, 5.92, 16.7], [-3.95, 5.92, 16.7], [-1.98, 3.95, 16.7], [-3.95, 3.95, 18.67], [-1.98, 5.92, 18.67], [-1.97, 5.93, 20.65], [-3.95, 5.93, 20.66], [-1.97, 3.95, 20.66], [-3.95, 3.95, 22.69], [-1.96, 5.93, 22.63], [-1.97, 5.93, 24.58], [-3.94, 5.93, 24.64], [-1.96, 3.95, 24.65], [-3.95, 7.9, 6.86], [-5.93, 5.93, 6.79], [-5.93, 5.92, 8.77], [-7.9, 5.92, 8.78], [-1.98, 7.9, 8.78], [-3.95, 7.9, 10.77], [-5.93, 5.92, 10.76], [-5.92, 5.92, 12.75], [-7.9, 5.92, 12.75], [-5.92, 3.95, 12.75], [-3.95, 7.9, 14.72], [-5.92, 5.92, 14.72], [-5.92, 5.92, 16.7], [-7.9, 5.92, 16.7], [-5.92, 3.95, 16.7], [-3.95, 7.9, 18.67], [-5.92, 5.92, 18.67], [-5.92, 5.93, 20.65], [-7.9, 5.93, 20.65], [-5.92, 3.95, 20.66], [-3.95, 7.9, 22.69], [-5.93, 5.93, 22.63], [-5.92, 5.93, 24.58], [-7.89, 5.93, 24.68], [-1.97, 7.9, 24.65], [-7.9, 11.85, 6.86], [1.97, 1.98, 6.79], [1.97, 1.97, 8.77], [-0.0, 1.97, 8.78], [-9.88, 7.9, 8.78], [-7.9, 11.85, 10.77], [1.97, 1.97, 10.76], [1.98, 1.98, 12.75], [0.0, 1.98, 12.75], [-9.88, 7.9, 12.75], [0.0, 0.0, 14.72], [1.98, 1.98, 14.72], [1.98, 1.98, 16.7], [0.0, 1.98, 16.7], [-9.88, 7.9, 16.7], [0.0, 0.0, 18.67], [1.98, 1.98, 18.67], [-9.87, 9.88, 20.65], [0.0, 1.98, 20.66], [-9.87, 7.9, 20.66], [-11.84, 7.9, 22.69], [1.98, 1.98, 22.63], [-9.87, 9.88, 24.58], [0.0, 1.99, 24.66], [-9.87, 7.91, 24.64], [-0.0, 3.95, 6.86], [-1.98, 1.98, 6.79], [-1.98, 1.97, 8.77], [-0.0, 5.92, 8.78], [1.97, 3.95, 8.78], [-0.0, 3.95, 10.77], [-1.98, 1.97, 10.76], [-1.98, 1.98, 12.75], [0.0, 5.92, 12.75], [1.98, 3.95, 12.75], [0.0, 3.95, 14.72], [-1.98, 1.98, 14.72], [-1.98, 1.98, 16.7], [0.0, 5.92, 16.7], [1.98, 3.95, 16.7], [0.0, 3.95, 18.67], [-1.98, 1.98, 18.67], [-1.97, 1.98, 20.65], [0.0, 5.93, 20.65], [1.98, 3.95, 20.65], [0.0, 3.95, 22.69], [-1.97, 1.97, 22.63], [-1.97, 1.98, 24.57], [0.01, 5.92, 24.66], [1.98, 3.96, 24.67], [0.48, 2.18, 49.28], [-9.61, 9.65, 47.71], [0.48, 2.18, 46.15], [-9.62, 9.63, 43.09], [0.47, 2.17, 41.53], [-9.62, 9.63, 39.97], [0.47, 2.17, 36.84], [-9.62, 9.64, 35.28], [0.47, 2.17, 33.72], [-9.6, 9.66, 30.59], [0.48, 2.19, 29.03], [-9.61, 9.66, 27.47], [-1.71, 4.38, 49.28], [0.05, 3.94, 47.71], [-1.71, 4.38, 46.15], [0.04, 3.93, 43.09], [-1.73, 4.36, 41.53], [0.03, 3.93, 39.97], [-1.72, 4.36, 36.84], [0.04, 3.93, 35.28], [-1.72, 4.36, 33.72], [0.05, 3.95, 30.6], [-1.71, 4.37, 29.03], [0.05, 3.95, 27.46], [1.36, 5.25, 49.28], [-0.83, 0.87, 47.71], [1.36, 5.25, 46.15], [-0.84, 0.85, 43.09], [1.34, 5.24, 41.53], [-0.84, 0.86, 39.97], [1.35, 5.24, 36.84], [-0.84, 0.86, 35.28], [1.35, 5.24, 33.72], [-0.82, 0.87, 30.6], [1.36, 5.25, 29.04], [-0.83, 0.88, 27.47], [-3.9, 6.57, 49.28], [-2.14, 6.14, 47.71], [-3.91, 6.57, 46.15], [-2.16, 6.12, 43.09], [-3.92, 6.55, 41.53], [-2.16, 6.12, 39.97], [-3.92, 6.56, 36.84], [-2.16, 6.12, 35.28], [-3.92, 6.56, 33.72], [-2.14, 6.15, 30.59], [-3.91, 6.58, 29.03], [-2.14, 6.14, 27.47], [-4.78, 3.5, 49.28], [-3.02, 3.06, 47.71], [-4.79, 3.5, 46.15], [-3.04, 3.05, 43.09], [-4.8, 3.48, 41.53], [-3.04, 3.05, 39.97], [-4.8, 3.48, 36.84], [-3.03, 3.05, 35.28], [-4.8, 3.48, 33.72], [-3.02, 3.07, 30.6], [-4.78, 3.5, 29.02], [-3.01, 3.07, 27.47], [-6.1, 8.76, 49.28], [-4.34, 8.33, 47.71], [-6.1, 8.76, 46.15], [-4.35, 8.32, 43.09], [-6.12, 8.75, 41.53], [-4.35, 8.32, 39.97], [-6.11, 8.75, 36.84], [-4.35, 8.32, 35.28], [-6.11, 8.75, 33.72], [-4.34, 8.33, 30.6], [-6.1, 8.76, 29.04], [-4.33, 8.34, 27.47], [-6.98, 5.69, 49.28], [-5.22, 5.26, 47.71], [-6.98, 5.69, 46.15], [-5.23, 5.24, 43.09], [-6.99, 5.68, 41.53], [-5.23, 5.24, 39.97], [-6.99, 5.68, 36.84], [-5.23, 5.25, 35.28], [-6.99, 5.68, 33.72], [-5.21, 5.26, 30.59], [-6.98, 5.7, 29.04], [-5.22, 5.28, 27.47], [-8.29, 10.96, 49.28], [-6.53, 10.53, 47.71], [-8.3, 10.96, 46.15], [-6.55, 10.51, 43.09], [-8.31, 10.94, 41.53], [-6.55, 10.51, 39.97], [-8.31, 10.95, 36.84], [-6.54, 10.51, 35.28], [-8.31, 10.95, 33.72], [-6.53, 10.53, 30.59], [-8.29, 10.97, 29.02], [-6.52, 10.52, 27.47], [-9.17, 7.89, 49.28], [-7.41, 7.45, 47.71], [-9.17, 7.89, 46.15], [-7.43, 7.44, 43.09], [-9.19, 7.87, 41.53], [-7.43, 7.44, 39.97], [-9.18, 7.87, 36.84], [-7.42, 7.44, 35.28], [-9.19, 7.87, 33.72], [-7.41, 7.46, 30.6], [-9.17, 7.89, 29.03], [-7.41, 7.46, 27.47]], "largest_force_eV_per_A": 0.077}, "run_times": ["structure search with the learned potential PET-MAD and D3 (233 atoms): 406 s on 16 vCPUs (Intel Xeon).", "r²SCAN+rVV10 potentials and edges of a bulk crystal in our DFT code, 2 runs (5 to 6 atoms): 4 to 7 s each on 16 vCPUs (AMD EPYC).", "HSE06 band edges of a bulk crystal in our DFT code, 2 runs (5 to 6 atoms): 8 to 10 s each on 16 vCPUs (AMD EPYC, Intel Xeon).", "r²SCAN+rVV10 relaxation of a slab in our DFT code, 5 runs (108 to 233 atoms): 57 to 1,230 s each on 16 vCPUs (AMD EPYC, Intel Xeon).", "r²SCAN+rVV10 single point of a slab in our DFT code, 5 runs (108 to 233 atoms): 47 to 422 s each on 16 vCPUs (AMD EPYC, Intel Xeon)."]}